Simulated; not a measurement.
{"film": "amorphous In–Zn oxide (In:Zn = 1:5)", "defect": "an added O₂ molecule", "series": "O₂ molecules in amorphous In–Zn oxide (In:Zn = 1:5), from site to site", "method": "Plane-wave PAW DFT in our DFT code, at the one k-point (¼, ¼, ¼) and at the film's own fixed lattice. r²SCAN found the structures, with the middle of a smooth cutoff at 330 eV in the searches and then at 540 eV. HSE06, DD-PBE0 and HISS are single points at those structures, at 510 eV. DD-PBE0 has 1/ε∞ = 0.253 of exact exchange, by the film's calculated ε∞, and HISS is a double range-separated hybrid. An even number of electrons was relaxed without spin, and then tested for a lower magnetic state in r²SCAN, but not in the hybrids. \"HSE06, relaxed\" is no single point, but has each structure converged again in HSE06. At each charge DFT relaxed starting structures about the site. Where a first round of those gave a form of the wanted sort, with an even number of electrons, a learned potential proposed more. The lowest form of that sort was taken, which needn't be the lowest in the cell. Where hops were searched, it then settled, step by step, into any lower minimum that it reaches with its charge kept, either over less than 0.2 eV or, if that minimum is no hop away, by a way no higher than its lowest hop. The film wasn't annealed about it. The two added O stay bonded: as a molecule at 0, a superoxide at −1 and a peroxide at −2. Unlike other even forms, the molecule was relaxed with spin, as a triplet, and has to keep at least 1.4 of its spin of 2 on its own atoms. Two separate added O may lie lower, and so may the charge −4, as two oxide ions. The first starts lay within about 3.5 Å of the chosen O, and were followed wherever they relaxed to. No dispersion correction was added, which would lower a molecule's energy in the film. Its turning and rattling are treated as harmonic vibrations, which is crude in a wide void. A hop moves the defect by over 1.5 Å, or changes which anions are bonded to each other. It keeps its charge all the way, and in r²SCAN has a barrier back of at least 0.15 eV. Ways on which the charge leaves for a band weren't aimed at, and don't count. A hop may only cross the void that it's in, and leaving that can take several times as much, so the lowest doesn't show how mobile it is. It starts beside its cell's widest void, so the barriers to leaving that are probably higher than those between narrower places. Only the triplet's moves to other voids were aimed at, and at most sites only to those in which the molecule has at least 1.6 of its spin. That shuts out narrow voids, and any where it shares its spin with the film's O. A way counts if it keeps 1.4 at every minimum, though it may have less at a saddle. Splitting, or bonding to the film's O as a singlet, may be easier. A hop's barrier is r²SCAN's highest saddle over the start, with no zero-point energy or correction for images. Where it has several, those within 0.1 eV of that one were tested too, and some lower ones, as where its prefactor is large. Its rate adds the waiting time over any of them that lengthens the wait by a quarter or more in some method. An untested one may still be the slowest. A rate is along that one way, and counts no time in any minimum but the start. A hop's end may fall further. A single hop may be undone, so these aren't the activation energies of diffusion. Climbing-image nudged elastic bands (NEBs) ran towards the likeliest neighbouring minima. A saddle was sought at each hump, and any that converged was relaxed down both sides, until saddles, or NEBs with no hump, joined the two ends, or a few rounds had run. The lowest hops found are given, with each sort of end in turn. Rates are from harmonic transition-state theory with quantum modes and no thermal expansion, times Skodje and Truhlar's tunnelling factor for a parabolic barrier. A prefactor is one saddle's rate divided by exp(−barrier/kT), so it includes the zero-point energy, which the barrier leaves out. Every method's rate has r²SCAN's prefactor, in which any other mode within 15 cm⁻¹ of zero counts as 15. The modes are the whole cell's, at the lower cutoff. Structures and charges are r²SCAN's. A way that was still unjoined after a few rounds of NEBs was dropped, unless those put it under every joined hop, in which case more were run. In, Ga and Zn count as bonded to O, F or N within 2.65, 2.35 and 2.5 Å, and to Cl within 0.35 more. Two anions are bonded within 2.1 Å, or 2.3 with Cl. A metal's count of O leaves out an added O₂. Its bond to O is broken or made if it passes that length by 0.15 Å on both sides.", "film's_making": "The film is modelled by 6 cubic, periodic and stoichiometric cells of 150 atoms, with no surface and no hydrogen of their own. A learned potential cooled each from a melt, at 30 K/ps from 1,900 to 700 K, at no pressure. Most compositions were cooled more slowly, but those like this one then tend to crystallise. 2 more of this film's cells were dropped for beginning to crystallise. r²SCAN relaxed the cells to zero pressure, though a cube keeps a shear stress of about 1 GPa, and aged them: it put a vacancy (neutral, and +2) or a proton at each O, or a hydride beside each metal atom, relaxed, undid that and relaxed again, and kept any form that was over 0.04 eV lower with no O–O or metal–metal bond. A wider search can still find lower ones. A sputtered or ALD film isn't made so, and its structure may differ.", "known_errors": "At 14 sites of seven such defects in two compositions, r²SCAN's search was repeated with about twice the starts and paths. Two, of F and Cl in an O's place, found lower starts and hadn't ended. Of the others' 14 lowest barriers, eight stayed within 0.05 eV, and six fell, by 3 to 23%, so a lower hop is often missed. Converged again in cells four times as large, in r²SCAN at the lower cutoff, 13 barriers moved by 0.06 eV (root mean square; 4% of their mean), and one of them by about 20%. Another, which moves 26 atoms, didn't converge there. At the same structures, 94 r²SCAN barriers, none of them O₂'s, differed in VASP by 0.05 eV (root mean square; 4% of their mean), and the oxide ion's by 9%. Against the RPA at the same structures, 131 barriers of F, Cl, N₂ and the oxide ion differed by 8% in r²SCAN, 4% in HSE06, 5% in DD-PBE0 and 14% in HISS (root mean squares, over their mean of 1.3 eV). These defects' prefactors weren't tested, and nor was the harmonic approximation.", "lab_check": "We know of no measured barrier or rate that is surely this defect's, so these values are unchecked.", "cell": {"atoms": "In12 Zn60 O78", "side_Å": 12.31, "film's_density_g/cm³": 5.92}, "site": "cell 1, site 123, an O that was chosen beside its cell's widest void", "charges": [{"charge": "0", "start": {"it_is": "a triplet O₂ molecule", "bonds": ["O–O at 1.219 Å"], "its_anions": [{"atom": "O", "its_metals_(and_how_many_O_each_has)": "In at 2.62 Å (5 O)", "Bader_charge_e": -0.09, "spin": 0.86}, {"atom": "O", "its_metals_(and_how_many_O_each_has)": "Zn at 2.44 Å (4 O)", "Bader_charge_e": -0.11, "spin": 0.86}]}, "other_charges'_lowest_forms,_with_electrons_at_the_conduction_edge": {"−1": {"away_Å": 0.6, "over_this_start,_with_that_move_but_no_barrier_eV": {"r²SCAN": -1.15, "HSE06": -1.54, "DD-PBE0": -1.86, "HISS": -2.06, "HSE06, relaxed": -1.53}}, "−2": {"away_Å": 1.2, "over_this_start,_with_that_move_but_no_barrier_eV": {"r²SCAN": -1.46, "HSE06": -2.06, "DD-PBE0": -2.7, "HISS": -3.04, "HSE06, relaxed": -2.08}}}, "search": "12 relaxations at neighbouring places, 2 NEBs and 2 saddles, some of which may be the same", "hops": "None with a converged saddle, and its charge and spin kept all the way, was found within about 3.5 eV, which doesn't show that there is none.", "notes": ["r²SCAN's search found a way at about 0.96 eV on which its charge or spin doesn't stay in place, and which isn't counted.", "In r²SCAN, HSE06, DD-PBE0, HISS and relaxed HSE06, another charge's lowest form lies under this one, so it may sooner change its charge in a film that has free electrons. Doing so in place may take more."]}], "note_on_the_runs": "A run of rough relaxations has up to four, with the time of all and the steps of the longest.", "run_times": ["rough r²SCAN relaxations of a search, in our DFT code, 3 runs (152 atoms): 728 to 876 s each on 8 vCPUs (AMD EPYC, AMD EPYC 9755, Intel Xeon).", "rough r²SCAN bands, with their saddles and descents, in our DFT code, 2 runs (152 atoms): 933 to 17,338 s each on 8 vCPUs (Intel Xeon)."]}